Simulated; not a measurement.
{"formula": "PbHg3F8", "space_group": "Pm-3m", "property": "effective masses", "method": {"name": "r²SCAN without spin–orbit coupling or phonons, as the bare bands' conductivity masses, averaged over each edge's carriers at 300 K", "program": "The DFT code and BoltzTraP2 26.3.1", "known_error": "In our tests against HSE06 with spin–orbit coupling, r²SCAN's mean masses were 8% off for the electrons of 12 semiconductors and 13% off for the holes of nine, which were mostly too light."}, "notes": ["The distance to the next band is the least at one k-point, among the states within 0.1 eV of the edge.", "The remaining notes are on the crystal's structure and ground state.", "Without spin–orbit coupling, the gap in r²SCAN of a halide of Tl or Pb is typically about 10% too narrow."], "values": {"electron_mass_mₑ": 2.1, "electron_density_of_states_mass_mₑ": 2.3, "effective_density_of_conduction_states_at_300_K_per_cm3": 8.9e+19, "conduction_bottom_at": "Γ", "distance_to_the_next_conduction_band_eV": 2.03, "hole_mass_mₑ": 2.8, "hole_density_of_states_mass_mₑ": 2.6, "effective_density_of_valence_states_at_300_K_per_cm3": 1.1e+20, "valence_top_at": "R", "distance_to_the_next_valence_band_eV": 1.21}, "structure": {"cell": {"a": 5.631}, "sites": [["Pb", "1a", 0, 0, 0], ["Hg", "3c", 0, 0.5, 0.5], ["F", "8g", 0.2556, 0.2556, 0.2556]], "relaxed_in": "r²SCAN", "starting_structure": "a guess, made by putting other elements into another crystal's structure, and relaxing or resizing it with learned potentials"}, "ground_state": {"method": "r²SCAN", "program": "dft", "energy_above_hull_meV_per_atom": 1, "magnetic_order": "none"}, "run_times": {"this_property": ["r²SCAN single point with band energies (12 atoms, 54 k-points, bands at 28 k-points): 6 s on 4 vCPUs (AMD EPYC).", "r²SCAN single point with band energies, 3 runs (12 atoms, 54 k-points): from 5 s (bands at 320 k-points) to 13 s (bands at 146 k-points) on 16 vCPUs, summing to 25 s.", "BoltzTraP2, band interpolation and Boltzmann transport (12 atoms, 2 bands, 134 irreducible k-points): 3 s on 4 vCPUs (AMD EPYC).", "Together these used 7.3 vCPU-minutes."]}}